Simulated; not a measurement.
{"material": "P-4m2 InGaAs₂(001) [zincblende (100)] on Fm-3m CrN(100)", "family": "junctions of semiconductors and insulators", "design": {"substrate": "CrN", "film": "InGaAs2", "fit": 1}, "method": "One abrupt interface between two stoichiometric slabs in vacuum, at 0 K, with the film strained to the substrate. Indices are on the axes of each space group's standard setting. Each crystal was relaxed beforehand in r²SCAN+rVV10 in VASP. The learned potential PET-MAD ranked its faces and endings, and with D3 chose the arrangement, and but for magnetic metals and some other magnets set the film's thinning and inner displacements and each slab's far face, which DFT holds as they are. r²SCAN+rVV10 in our DFT code (PAW, 480 eV, dipole correction) relaxed up to 6 Å on each side of the interface, and the same atoms of each slab alone, for up to three pairs of endings. The values are those of the pair with the highest work of separation less the cost of its two cuts, which is the potential's less what the bare slabs gain in DFT. A further search with PET-MAD and D3 then tried InGaAs₂(001) with endings that keep alternate atoms of a plane, as on a chessboard. Its best pair of endings was relaxed in the same way, with its next if that was within 0.5 J/m², unless the potential put them over 1.5 J/m² behind the first search's best. They're ranked against single points of the first search's leading pair on that build, whose relaxed bare substrate they use where they share it. In that ranking the cuts' costs are from the bare slabs' DFT energies. Any lead of under 0.4 J/m² then counts as a tie, as does one against a further pair that rests on the cost of a slab whose two faces are unlike. Band edges are those of the unstrained bulk crystals in HSE06, plus any spin–orbit shift, lined up by the atoms' potentials in each slab's middle, and followed to the interface along any field there. The spin–orbit shifts of InGaAs₂ are from r²SCAN in VASP.", "check_against_measurements": {"summary": "The valence offsets were compared with published measurements on 103 pairs, whatever face was measured, and the conduction offsets on 40, many of them derived from measured gaps. They were 0.91 and 0.93 eV off (root mean square). Half of the valence offsets were within 0.38 eV, but 19 missed by over 1 eV, and the worst by 3.9 eV. Sorted afterwards, those with a face that is said to be made neutral by a partly filled plane, or with a warning of a field, did no better than predicting no change, and those with a gap of over 6 eV were about 1.2 eV off. The work and the dipole are unchecked. About a fifth of the library was added after this comparison: most of its magnets, ordered alloys and semimetals, every crystal of over 24 atoms, and those with Pr, Nd or a noble gas.", "properties": {"valence offset": {"bar": "missed, with a mean error in a change of 0.92 eV, against a bar of 0.35 and 1.76 for predicting no change", "least_change_taken_as_resolved": "0.95 eV"}, "conduction offset": {"bar": "missed, with a mean error in a change of 0.70 eV, against a bar of 0.35 and 1.42 for predicting no change", "least_change_taken_as_resolved": "0.95 eV"}}}, "known_limit": "Our DFT code often warns that a k-mesh, which is shifted off Γ, lacks the crystal's symmetry. For 107 bulk crystals with that warning, the HSE06 gaps were within 0.1 eV of VASP's. Its effect on the slabs is untested.", "warnings": ["Real CrN has another antiferromagnetic order than this one.", "HSE06 can miss a magnet's gap by over 1 eV. It makes those of iron(III)'s and chromium(III)'s oxides too wide, and those of manganese(II)'s compounds too narrow.", "Under this face, InGaAs₂'s ordered cell has planes with unlike shares of In and Ga, where a random alloy's are alike. So its bare levels and the values belong to this ordering and ending, and needn't be the alloy's.", "InGaAs₂ is a small ordered cell, which stands for a crystal whose mixed atoms are usually disordered. Its gap and band edges may differ from a random one's by a few tenths of an eV.", "Nothing tests how far the two crystals would react in time, or whether this interface could be grown. Other faces, endings or oxygen contents can give very different values."], "caution": "Some of these results are doubtful; see the notes after them.", "substrate": {"formula": "CrN", "space_group": "Fm-3m", "lattice_lengths_A": [4.15, 4.15, 4.15], "face": "(100)", "cells_in_the_ending": 1, "outer_planes_before_relaxing": "Cr₂N₂, Cr₂N₂ at 2.1 Å", "on_the_relaxed_bare_face": "each element's outermost atom lies at a depth of 0.0 Å for N and 0.1 Å for Cr", "space_group_note": "The group is that without the spins. The cell was relaxed in a magnetic order of lower symmetry.", "hse06_gap_eV": 1.6, "r2scan_rvv10_gap_without_spin_orbit_coupling_eV": 0.29, "spin_orbit_coupling_included": false, "bare_ionisation_energy_eV": 4.91, "bare_electron_affinity_eV": 3.3}, "film": {"formula": "InGaAs2", "space_group": "P-4m2", "lattice_lengths_A": [4.129, 4.129, 5.929], "face": "(001)", "cells_in_the_ending": 2, "outer_planes_before_relaxing": "Ga, As₂ at 1.4 Å, In₂ at 3.0 Å", "on_the_relaxed_bare_face": "each element's outermost atom lies at a depth of 0.0 Å for Ga, 0.0 Å for As and 1.7 Å for In", "note": "The lattice lengths are the unstrained crystal's, and the bare levels the strained film's.", "hse06_gap_eV": 0.56, "r2scan_rvv10_gap_without_spin_orbit_coupling_eV": 0.33, "spin_orbit_coupling_included": true, "bare_ionisation_energy_eV": 4.91, "bare_electron_affinity_eV": 4.35}, "fit": "2 cells of InGaAs₂(001) on 2 of CrN(100), with [110] along [01-1], in 34.4 Å² and 120 atoms; the film is strained by +2.3% and −1.3% in the plane and −0.4% along its normal", "values": {"valence_offset_eV": 0.67, "conduction_offset_eV": -0.38, "work_of_separation_J_per_m2": null, "shortest_distance_across_A": 1.98, "interface_dipole_eV": null, "alignment": "straddling (type I), with the lower conduction edge in InGaAs₂ and the higher valence edge in InGaAs₂"}, "standard_errors": {"work_of_separation_J_per_m2": null, "valence_offset_eV": 0.13, "conduction_offset_eV": 0.13, "interface_dipole_eV": null, "shortest_distance_across_A": 0.13}, "definitions": {"valence_offset_eV": "The film's valence edge less the substrate's.", "conduction_offset_eV": "The film's conduction edge less the substrate's.", "work_of_separation_J_per_m2": "The energy to part the interface into two relaxed slabs, with the film still strained.", "shortest_distance_across_A": "The shortest distance between an atom of the substrate and one of the film.", "interface_dipole_eV": "How far joining raises the film's levels against the substrate's, from where a common vacuum level puts them.", "standard_errors": "Rough allowances for tied endings, a field in a slab, charge in r²SCAN's bands or a semimetal's gap on the k-mesh. They aren't statistical, and leave out the method's own error."}, "search": ["CrN ends, before relaxing and in one cell of its face, in Cr₂N₂, Cr₂N₂ at 2.1 Å", "InGaAs₂(001) is made neutral by a partly filled outer plane, and ends, before relaxing and in 2 cells of its face, in Ga, As₂ at 1.4 Å, In₂ at 3.0 Å", "InGaAs₂'s indices are on its ordered cell's axes, and its (001) is the (100) face of its parent zincblende", "the potential has no spin, and was given Al in place of Cr", "in the search, magnetic CrN kept its bulk's structure throughout"], "other_endings": null, "bonding": "shortest distance across 1.98 Å (Ga–N, the film's atom first); contacts within 1.17 times their covalent radii and 0.7 Å of both atoms' shortest: Ga–N 2.9 per nm² at 1.98 Å, As–Cr 5.8 per nm² at 2.65 Å", "magnetism": ["bulk CrN is antiferromagnetic, with 2.8 µB on Cr, which came lowest from 3 collinear starts in VASP's r²SCAN before it was relaxed, by 23 meV for each magnetic atom; longer and non-collinear orders weren't tried, and the real crystal's may differ", "in our DFT code's spheres, which differ from VASP's, its magnetic atoms nearest the interface have 2.3 to 2.4 µB on Cr, against 2.3 µB on Cr at the bare face; inside the slab they have 2.3 to 2.4 µB on Cr", "CrN's cells are counted as magnetic ones, and its slab's moments needn't cancel", "with spins started as in the bulk, the joined cell has 0.0 µB, and its parts 0.0"], "moments_of_the_structures_atoms_bohr_magnetons": [2.42, -0.0, -2.42, 0.0, 2.35, 0.04, -2.35, -0.04, 2.37, -0.0, -2.37, 0.0, 2.36, -0.0, -2.36, 0.0, 2.37, 0.0, -2.37, -0.0, 2.36, 0.0, -2.36, 0.0, 2.37, 0.0, -2.37, -0.0, 2.33, 0.0, -2.34, -0.0, 2.34, 0.0, -2.36, -0.0, 2.28, -0.01, -2.26, 0.03, 2.28, 0.01, -2.35, -0.0, 2.42, -0.0, -2.42, 0.0, 2.35, 0.04, -2.35, -0.04, 2.37, -0.0, -2.37, 0.0, 2.36, -0.0, -2.36, 0.0, 2.36, 0.0, -2.37, -0.0, 2.36, -0.0, -2.36, -0.0, 2.37, 0.0, -2.37, 0.0, 2.34, 0.0, -2.37, -0.0, 2.35, -0.01, -2.35, -0.0, 2.33, -0.04, -2.28, 0.01, 2.34, 0.01, -2.29, -0.0, -0.0, 0.0, 0.0, 0.0, -0.0, -0.0, 0.0, -0.0, 0.0, 0.0, 0.0, 0.0, -0.0, -0.0, 0.0, -0.0, 0.0, -0.0, 0.0, 0.0, -0.0, -0.0, 0.0, -0.0, 0.0, 0.0, -0.0, 0.0, -0.0, -0.02, 0.02, -0.0], "structure": {"cell_A": [[0.0, 5.765, 0.0], [-5.971, 0.0, 0.0], [0.0, 0.0, 57.6]], "symbols": "Cr N Cr N Cr N Cr N Cr N Cr N Cr N Cr N Cr N Cr N Cr N Cr N Cr N Cr N Cr N Cr N Cr N Cr N Cr N Cr N Cr N Cr N Cr N Cr N Cr N Cr N Cr N Cr N Cr N Cr N Cr N Cr N Cr N Cr N Cr N Cr N Cr N Cr N Cr N Cr N Cr N Cr N Cr N Cr N Ga As As In In As As Ga Ga As As In In As As Ga Ga As As In In As As Ga Ga As As In In As As Ga", "substrate_atoms": 88, "positions_from_the_learned_potential_A": [[-0.0, 1.84, 6.54], [-1.49, 3.28, 6.54], [-0.0, 4.72, 6.54], [-1.49, 0.4, 6.54], [-1.49, 3.38, 8.61], [-0.0, 4.83, 8.61], [-1.49, 0.5, 8.61], [-0.0, 1.94, 8.61], [-0.0, 4.93, 10.69], [-1.49, 0.61, 10.69], [-0.0, 2.05, 10.69], [-1.49, 3.49, 10.69], [-1.49, 0.71, 12.76], [-0.0, 2.15, 12.76], [-1.49, 3.59, 12.76], [-0.0, 5.03, 12.76], [-0.0, 2.26, 14.83], [-1.49, 3.7, 14.83], [-0.0, 5.14, 14.83], [-1.49, 0.82, 14.83], [-1.49, 3.8, 16.9], [-0.0, 5.24, 16.9], [-1.49, 0.92, 16.9], [-0.0, 2.36, 16.9], [-0.0, 5.35, 18.98], [-1.49, 1.02, 18.98], [-0.0, 2.47, 18.98], [-1.49, 3.91, 18.98], [-1.49, 1.13, 21.05], [-0.0, 2.57, 21.05], [-1.49, 4.01, 21.05], [-0.0, 5.45, 21.05], [-0.0, 2.67, 23.12], [-1.49, 4.12, 23.12], [-0.0, 5.56, 23.12], [-1.49, 1.23, 23.12], [-1.49, 4.22, 25.19], [0.0, 5.66, 25.19], [-1.49, 1.34, 25.19], [-0.0, 2.78, 25.19], [-2.99, -0.0, 27.27], [-1.49, 1.44, 27.27], [-2.99, 2.88, 27.27], [-1.49, 4.32, 27.27], [-2.99, 1.84, 6.54], [-4.48, 3.28, 6.54], [-2.99, 4.72, 6.54], [-4.48, 0.4, 6.54], [-4.48, 3.38, 8.61], [-2.99, 4.83, 8.61], [-4.48, 0.5, 8.61], [-2.99, 1.94, 8.61], [-2.99, 4.93, 10.69], [-4.48, 0.61, 10.69], [-2.99, 2.05, 10.69], [-4.48, 3.49, 10.69], [-4.48, 0.71, 12.76], [-2.99, 2.15, 12.76], [-4.48, 3.59, 12.76], [-2.99, 5.03, 12.76], [-2.99, 2.26, 14.83], [-4.48, 3.7, 14.83], [-2.99, 5.14, 14.83], [-4.48, 0.82, 14.83], [-4.48, 3.8, 16.9], [-2.99, 5.24, 16.9], [-4.48, 0.92, 16.9], [-2.99, 2.36, 16.9], [-2.99, 5.35, 18.98], [-4.48, 1.02, 18.98], [-2.99, 2.47, 18.98], [-4.48, 3.91, 18.98], [-4.48, 1.13, 21.05], [-2.99, 2.57, 21.05], [-4.48, 4.01, 21.05], [-2.99, 5.45, 21.05], [-2.99, 2.67, 23.12], [-4.48, 4.12, 23.12], [-2.99, 5.56, 23.12], [-4.48, 1.23, 23.12], [-4.48, 4.22, 25.19], [-2.99, 5.66, 25.19], [-4.48, 1.34, 25.19], [-2.99, 2.78, 25.19], [0.0, 0.0, 27.27], [-4.48, 1.44, 27.27], [0.0, 2.88, 27.27], [-4.48, 4.32, 27.27], [-1.49, 1.43, 51.06], [-5.82, 3.04, 51.03], [-3.13, 5.59, 51.03], [-4.47, 1.43, 49.36], [-1.49, 4.31, 49.33], [-5.96, 5.75, 47.74], [-2.99, 2.86, 47.74], [-1.49, 1.43, 46.39], [-4.47, 4.31, 46.39], [-5.97, 2.87, 45.03], [-2.98, 5.75, 45.03], [-4.47, 1.43, 43.44], [-1.49, 4.31, 43.44], [-5.97, 5.75, 41.84], [-2.98, 2.87, 41.84], [-1.49, 1.43, 40.48], [-4.47, 4.31, 40.48], [-5.97, 2.87, 39.13], [-2.98, 5.75, 39.13], [-4.47, 1.43, 37.53], [-1.49, 4.31, 37.53], [-5.97, 5.75, 35.94], [-2.98, 2.87, 35.94], [-1.49, 1.43, 34.58], [-4.47, 4.31, 34.58], [-5.97, 2.87, 33.23], [-2.98, 5.75, 33.23], [-4.47, 1.43, 31.64], [-1.49, 4.31, 31.63], [-0.14, 0.15, 30.02], [-2.83, 2.71, 30.01], [-4.48, 4.31, 29.46]], "relaxed_positions_A": [[0.0, 1.84, 6.54], [-1.49, 3.28, 6.54], [0.0, 4.72, 6.54], [-1.49, 0.4, 6.54], [-1.49, 3.38, 8.61], [0.0, 4.83, 8.61], [-1.49, 0.5, 8.61], [0.0, 1.94, 8.61], [0.0, 4.93, 10.69], [-1.49, 0.61, 10.69], [0.0, 2.05, 10.69], [-1.49, 3.49, 10.69], [-1.49, 0.71, 12.76], [0.0, 2.15, 12.76], [-1.49, 3.59, 12.76], [0.0, 5.03, 12.76], [0.0, 2.26, 14.83], [-1.49, 3.7, 14.83], [0.0, 5.14, 14.83], [-1.49, 0.82, 14.83], [-1.49, 3.8, 16.9], [0.0, 5.24, 16.9], [-1.49, 0.92, 16.9], [0.0, 2.36, 16.9], [0.0, 5.35, 18.98], [-1.49, 1.02, 18.98], [0.0, 2.47, 18.98], [-1.49, 3.91, 18.98], [-1.49, 1.13, 21.05], [0.0, 2.57, 21.05], [-1.49, 4.01, 21.05], [0.0, 5.45, 21.05], [0.0, 2.68, 23.1], [-1.49, 4.12, 23.09], [-0.0, 5.55, 23.12], [-1.49, 1.23, 23.09], [-1.49, 4.23, 25.2], [0.01, 5.66, 25.2], [-1.49, 1.35, 25.15], [0.01, 2.77, 25.2], [-2.95, 0.05, 27.16], [-1.49, 1.44, 27.15], [-2.95, 2.83, 27.29], [-1.5, 4.33, 27.2], [-2.99, 1.84, 6.54], [-4.48, 3.28, 6.54], [-2.99, 4.72, 6.54], [-4.48, 0.4, 6.54], [-4.48, 3.38, 8.61], [-2.99, 4.83, 8.61], [-4.48, 0.5, 8.61], [-2.99, 1.94, 8.61], [-2.99, 4.93, 10.69], [-4.48, 0.61, 10.69], [-2.99, 2.05, 10.69], [-4.48, 3.49, 10.69], [-4.48, 0.71, 12.76], [-2.99, 2.15, 12.76], [-4.48, 3.59, 12.76], [-2.99, 5.03, 12.76], [-2.99, 2.26, 14.83], [-4.48, 3.7, 14.83], [-2.99, 5.14, 14.83], [-4.48, 0.82, 14.83], [-4.48, 3.8, 16.9], [-2.99, 5.24, 16.9], [-4.48, 0.92, 16.9], [-2.99, 2.36, 16.9], [-2.99, 5.35, 18.98], [-4.48, 1.02, 18.98], [-2.99, 2.47, 18.98], [-4.48, 3.91, 18.98], [-4.48, 1.13, 21.05], [-2.99, 2.57, 21.05], [-4.48, 4.01, 21.05], [-2.99, 5.45, 21.05], [-2.98, 2.67, 23.13], [-4.48, 4.11, 23.14], [-2.98, 5.56, 23.1], [-4.48, 1.23, 23.1], [-4.48, 4.23, 25.2], [-2.99, 5.64, 25.21], [-4.48, 1.35, 25.19], [-2.99, 2.78, 25.19], [-0.03, 0.05, 27.29], [-4.48, 1.44, 27.2], [-0.03, 2.84, 27.18], [-4.47, 4.32, 27.34], [-1.49, 1.43, 50.96], [-5.83, 3.03, 50.93], [-3.14, 5.58, 50.93], [-4.48, 1.42, 49.26], [-1.5, 4.31, 49.23], [-5.97, 5.75, 47.64], [-3.0, 2.86, 47.64], [-1.5, 1.42, 46.29], [-4.48, 4.3, 46.29], [-5.97, 2.86, 44.93], [-2.99, 5.75, 44.93], [-4.48, 1.42, 43.34], [-1.5, 4.3, 43.34], [-5.97, 5.75, 41.74], [-2.99, 2.86, 41.74], [-1.5, 1.42, 40.38], [-4.48, 4.3, 40.38], [-5.97, 2.86, 39.03], [-2.99, 5.75, 39.03], [-4.48, 1.42, 37.43], [-1.5, 4.3, 37.43], [-5.97, 5.75, 35.84], [-2.99, 2.86, 35.84], [-1.5, 1.42, 34.48], [-4.48, 4.3, 34.48], [-5.97, 2.87, 33.13], [-2.99, 5.74, 33.13], [-4.49, 1.42, 31.54], [-1.5, 4.3, 31.53], [-0.15, 0.14, 29.93], [-2.84, 2.7, 29.94], [-4.49, 4.29, 29.32]], "largest_force_eV_per_A": 0.046}, "notes_on_the_results": {"warnings": ["InGaAs₂'s bare levels, and so the dipole, are those of its partly filled plane, and may be far from a real surface's. So may the line-up, where the crystals hardly bond.", "Alone, the slab of InGaAs₂ has rearranged, moving an atom of Ga by 1.2 Å, much as in the joined cell. Its bare levels are that slab's, and the work is measured against it.", "Another arrangement ties with the reported one, so its values could have come first."], "why_null": "Values of other_endings, work_of_separation_J_per_m2 and interface_dipole_eV that aren't known to be sound are left out."}, "run_times": ["structure search with the learned potential PET-MAD and D3 (120 atoms): 118 s on 16 vCPUs (Intel Xeon).", "r²SCAN+rVV10 potentials and edges of a bulk crystal in our DFT code, 2 runs (4 atoms): 5 to 6 s each on 16 vCPUs (AMD EPYC).", "HSE06 band edges of a bulk crystal in our DFT code, 2 runs (4 atoms): 7 to 26 s each on 16 vCPUs (AMD EPYC, Intel Xeon).", "r²SCAN+rVV10 relaxation of a slab in our DFT code, 5 runs (32 to 120 atoms): 39 to 1,981 s each on 16 vCPUs (AMD EPYC).", "r²SCAN+rVV10 single point of a slab in our DFT code, 5 runs (32 to 120 atoms): 17 to 779 s each on 16 vCPUs (AMD EPYC, Intel Xeon).", "structure search with the learned potential PET-MAD and D3 (120 atoms): 156 s on 16 vCPUs (Intel Xeon).", "r²SCAN+rVV10 single point of a slab, with spin, in our DFT code, 3 runs (120 atoms): 294 to 855 s each on 16 vCPUs (AMD EPYC, Intel Xeon).", "r²SCAN+rVV10 single point of a slab, with spin, in our DFT code (88 atoms): 96 s on 8 vCPUs (AMD EPYC).", "r²SCAN+rVV10 single point of a slab in our DFT code, 3 runs (32 atoms): 34 to 68 s each on 8 vCPUs (AMD EPYC, Intel Xeon).", "potentials and band edges of a bulk crystal in our DFT code, in r²SCAN+rVV10, 2 runs (4 atoms): 4 to 6 s each on 16 vCPUs (AMD EPYC, Intel Xeon).", "r²SCAN+rVV10 relaxation of a slab in our DFT code, 3 runs (120 atoms): 951 to 5,061 s each on 32 vCPUs (Intel Xeon).", "r²SCAN+rVV10 relaxation of a slab in our DFT code, 2 runs (32 atoms): 58 to 169 s each on 8 vCPUs (AMD EPYC, Intel Xeon).", "energies of bare slabs, with their faces cut and relaxed, in the learned potential PET-MAD with D3, 2 runs (32 atoms): 21 to 25 s each on 4 vCPUs (AMD EPYC).", "HSE06 band edges of CrN, at listed points and over the zone, in our DFT code (4 atoms): 9 s on 16 vCPUs (AMD EPYC).", "HSE06 band edges of InGaAs₂, at listed points and over the zone, in our DFT code (4 atoms): 11 s on 16 vCPUs (Intel Xeon)."]}